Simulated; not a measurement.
{"formula": "CaNb2F12", "space_group": "C2", "property": "orbital make-up of the electronic states", "method": {"name": "r²SCAN+rVV10, with Löwdin's projections of the states", "program": "our DFT code", "known_error": "In our tests on 61 crystals, our DFT code and VASP agreed within 0.05 eV on a centre and 1 point on a share nine times in ten, but another choice of orbitals often changes a share by 10 to 60% of itself, and typically moves a centre by 0.1 eV, or by 0.3 for an early metal's d and 0.7 for a metal's p."}, "notes": ["Our DFT code projects the states on free atoms' orbitals, made orthogonal by Löwdin's method, and our own script averages over energy, so counts and shares are approximate.", "A shell's centre is the mean energy of the middle 80% of its filled states, over all its element's atoms, and its marks are the means around their 10% and 90% points. Its count includes its share of the bonds, so a formally empty shell has one too.", "What a shell has below the lowest energy that is counted, as in the 2s bands of N, O and F, is left out, so its count can be short.", "Energies are from the valence-band top, and states are counted down to −12 eV. A shell may have gaps between its marks, so its centre is a mean and needn't be a level. Weight in a distant band can pull a mark far out, and the centre too.", "The shares of the highest filled and the lowest empty state are means over any states that are degenerate with them. Those within 0.3 eV can differ, since a flatter band nearby can outweigh that state.", "The rest of the states lies in shells that aren't named, such as most elements' outer s, or in no orbital, as between the atoms. Most metals' empty p shells aren't projected on, so their neighbours' counts and shares take in part of that weight.", "The empty d shell of Ca is projected on for the shares, and not for the counts.", "The d shell of Ca is wide enough to take in part of the neighbours' states, so its weight in the filled states can be too high.", "The remaining notes are on the crystal's structure and ground state.", "The gap of a halide in r²SCAN+rVV10 is typically 25 to 35% too narrow, by our tests."], "values": {"filled_shells": {"Nb 4d": {"electrons_per_atom": 2.2, "centre_eV": -2.76, "lower_mark_eV": -3.4, "upper_mark_eV": -2.0}, "F 2p": {"electrons_per_atom": 5.5, "centre_eV": -1.2, "lower_mark_eV": -3.0, "upper_mark_eV": -0.1}}, "shares_within_0.3_eV_of_the_valence_band_top_percent": {"F 2p": 99}, "shares_within_0.3_eV_of_the_conduction_band_bottom_percent": {"Nb 4d": 71, "F 2p": 23, "Ca 3d": 1, "the rest": 5}, "shares_of_the_highest_filled_state_percent": {"F 2p": 99}, "shares_of_the_lowest_empty_state_percent": {"Nb 4d": 72, "F 2p": 22, "the rest": 5}}, "structure": {"cell": {"a": 5.071, "b": 8.723, "c": 9.766, "beta": 100.72}, "sites": [["Ca", "2a", 0, 0, 0], ["Nb", "4c", 0.0998, 0.6659, 0.2802], ["F", "4c", 0.0938, 0.8156, 0.8551], ["F", "4c", 0.1008, 0.5186, 0.8548], ["F", "4c", 0.153, 0.1639, 0.8545], ["F", "4c", 0.1852, 0.6653, 0.6256], ["F", "4c", 0.2081, 0.0067, 0.6257], ["F", "4c", 0.2106, 0.3259, 0.6254]], "relaxed_in": "r²SCAN+rVV10", "starting_structure": "a guess, made by putting other elements into another crystal's structure, and relaxing or resizing it with learned potentials"}, "ground_state": {"method": "r²SCAN+rVV10", "program": "our DFT code", "energy_above_hull_meV_per_atom": 6, "magnetic_order": "none"}, "notes_on_the_results": {"notes": ["The remaining notes are on the crystal's structure and ground state.", "The crystal's relaxation began in space group P1 with 15 atoms in the primitive cell, and ended within 0.03 Å of the higher symmetry of space group C2."]}, "run_times": {"this_property": ["Our DFT code, r²SCAN+rVV10 single point with density of states, 2 runs (15 atoms, 108 k-points, 1,014-point k-mesh for the density of states): 68 to 77 s each on 16 vCPUs (AMD EPYC).", "Of these, the runs added for the analysis of the shells (methods run: r²SCAN+rVV10) used 18 vCPU-minutes.", "Of these, the runs added for the analysis of the band edges (methods run: r²SCAN+rVV10) used 21 vCPU-minutes.", "A calculation may also rest on runs that weren't added for it."]}}